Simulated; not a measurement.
{"formula": "AcIrF7", "space_group": "P2_1", "property": "effective masses", "method": {"name": "r²SCAN without spin–orbit coupling or phonons, as the bare bands' conductivity masses, averaged over each edge's carriers at 300 K", "program": "The DFT code and BoltzTraP2 26.3.1"}, "notes": ["A carrier's mass is the harmonic mean over directions.", "The distance to the next band is the least at one k-point, among the states within 0.1 eV of the edge.", "A density-of-states mass is that of one band with both spins which would hold as many carriers.", "Spin–orbit coupling on its heavy atoms can change the masses markedly.", "The moments are held in their order, which a real crystal may have lost at 300 K. Another order, even of nearly the same energy, can halve or double a heavy mass.", "Values are capped at 50 mₑ. A heavier mass is only rough, and the interpolation's noise can make it far too light.", "Coordinates of k are in the reciprocal axes of the conventional cell.", "The remaining notes are on the crystal's structure and ground state.", "With spin–orbit coupling a gap in r²SCAN is usually too narrow, so it needn't be nearer the real one than the gap without.", "The magnetic orders were compared without spin–orbit coupling, which is strong on Ir, and can change which is lowest.", "r²SCAN can choose the wrong magnetic order, or give one to a crystal that really has none."], "caution": "Some of these results are doubtful; see the notes after them.", "structure": {"cell": {"a": 6.526, "b": 5.502, "c": 8.596, "beta": 100.7}, "sites": [["Ac", "2a", 0.1704, 0, 0.1872], ["Ir", "2a", 0.3009, 0.0092, 0.7188], ["F", "2a", 0.0428, 0.8188, 0.715], ["F", "2a", 0.0809, 0.6266, 0.0405], ["F", "2a", 0.1319, 0.2972, 0.7082], ["F", "2a", 0.2515, 0.9917, 0.4925], ["F", "2a", 0.3546, 0.0338, 0.9469], ["F", "2a", 0.4444, 0.6992, 0.2841], ["F", "2a", 0.5242, 0.225, 0.2649]], "relaxed_in": "r²SCAN", "starting_structure": "a guess, made by putting other elements into another crystal's structure, and relaxing or resizing it with learned potentials"}, "values": {"electron_mass_mₑ": "over 50", "electron_masses_by_direction_mₑ": {"along b": "over 50", "at 14° from the normal to the bc plane": "over 50", "at 14° from c": "over 50"}, "electron_density_of_states_mass_mₑ": 19, "effective_density_of_conduction_states_at_300_K_per_cm3": 2.1e+21, "conduction_bottom_at": "zone-boundary point k = (0.5, 0, 0)", "distance_to_the_next_conduction_band_of_its_spin_eV": 0.0, "distance_to_the_conduction_bottom_of_the_other_spin_eV": 2.52, "hole_mass_mₑ": 22, "hole_masses_by_direction_mₑ": {"along b": 8.6, "along [10−1]": "over 50", "at 16° from [101]": "over 50"}, "hole_density_of_states_mass_mₑ": 16, "effective_density_of_valence_states_at_300_K_per_cm3": 1.6e+21, "valence_top_at": "zone-boundary point k = (0, 0.5, 0.5)", "distance_to_the_next_valence_band_of_its_spin_eV": 0.0, "distance_to_the_valence_top_of_the_other_spin_eV": 0.26}, "ground_state": {"method": "r²SCAN", "program": "dft", "energy_above_hull_meV_per_atom": 0, "magnetic_order": "ferromagnetic", "kind_of_order_is_decided_in_this_method": false}, "notes_on_the_results": {"notes": ["Electrons, whose edge lies at the zone-boundary point k = (0.5, 0, 0): 100 mₑ along b, 110 at 14° from the normal to the bc plane and 340 at 14° from c, with a harmonic mean of 140. Their density-of-states mass, that of one band with both spins which would hold as many carriers as all their valleys do, is 19.1 mₑ. At the edge's own wavevector, the next band of its spin lies 0.04 eV higher. Among the states within 0.1 eV of the edge, that vertical distance falls to zero. The other spin's edge lies about 2.52 eV higher.", "Holes, whose edge lies at the zone-boundary point k = (0, 0.5, 0.5): 8.63 mₑ along b, 66 along [10−1] and 180 at 16° from [101], with a harmonic mean of 22.0. Their density-of-states mass, that of one band with both spins which would hold as many carriers as all their valleys do, is 16.2 mₑ. Two bands of one spin meet at the edge, to within 5 meV. The other spin's edge lies about 0.26 eV lower.", "The gap of these bands, 0.60 eV, is well under HSE06's, 2.22, so their edges may be other states than the real ones, or have other shapes.", "The remaining notes are on the crystal's structure and ground state.", "The magnetic order is undecided, since the lowest states are too close to rank with confidence.", "Without a U, the gap in r²SCAN of a compound with moments on an open d shell can be several times too narrow."], "on_the_method": {"known_error": "We have no test on magnets or on bands as narrow as its electrons' and holes', whose masses depend strongly on the functional, and whose real carriers often hop as small polarons."}}, "run_times": {"this_property": ["r²SCAN single point with band energies, 5 runs (18 atoms, 140 k-points, spin-polarised): from 53 s (bands at 1 k-point) to 5.6 min (bands at 320 k-points) on 16 vCPUs, summing to 17 min.", "BoltzTraP2, band interpolation and Boltzmann transport (18 atoms, 10 bands, 234 irreducible k-points): 5 s on 4 vCPUs (Intel Xeon).", "Together these used 4.6 vCPU-hours."]}}